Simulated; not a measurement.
{"formula": "Co2SiP", "space_group": "P2_1/c", "property": "orbital make-up of the electronic states", "method": {"name": "r²SCAN, with Löwdin's projections of the states", "program": "our DFT code", "known_error": "In our tests on 61 crystals, our DFT code and VASP agreed within 0.05 eV on a centre and 1 point on a share nine times in ten, but another choice of orbitals often changes a share by 10 to 60% of itself, and typically moves a centre by 0.1 eV, or by 0.3 for an early metal's d and 0.7 for a metal's p."}, "notes": ["Our DFT code projects the states on free atoms' orbitals, made orthogonal by Löwdin's method, and our own script averages over energy, so counts and shares are approximate.", "A shell's centre is the mean energy of the middle 80% of its filled states, over all its element's atoms, and its marks are the means around their 10% and 90% points. Its count includes its share of the bonds, so a formally empty shell has one too.", "Energies are from the Fermi level, and states are counted down to −12 eV, or −17 for Si 3p and P 3p. A shell may have gaps between its marks, so its centre is a mean and needn't be a level. Weight in a distant band can pull a mark far out, and the centre too.", "Densities of states are of both spins, and are converged to about 5%, except beside narrow peaks and in dips. Those at the Fermi level are averaged over about 0.1 eV, so beside a steep edge they take in its tail.", "The rest of the states lies in shells that aren't named, such as most elements' outer s, or in no orbital, as between the atoms. Most metals' empty p shells aren't projected on, so their neighbours' counts and shares take in part of that weight."], "values": {"filled_shells": {"Co 3d": {"electrons_per_atom": 8.0, "centre_eV": -2.37, "lower_mark_eV": -4.8, "upper_mark_eV": -0.9}, "Si 3p": {"electrons_per_atom": 2.8, "centre_eV": -4.46, "lower_mark_eV": -9.4, "upper_mark_eV": -1.7}, "P 3p": {"electrons_per_atom": 3.5, "centre_eV": -5.38, "lower_mark_eV": -8.8, "upper_mark_eV": -2.4}}, "states_at_the_fermi_level_per_eV_per_atom": 0.17, "mean_states_per_eV_per_atom_in_ranges_from_the_fermi_level": {"−1.5 to 0 eV": 0.92, "−0.3 to 0 eV": 0.2, "0 to 0.3 eV": 0.19, "0 to 1.5 eV": 0.37}, "shares_at_the_fermi_level_percent": {"Co 3d": 67, "P 3p": 13, "Si 3p": 11, "the rest": 9}, "states_at_the_fermi_level_per_eV_per_atom_of_its_element": {"Co 3d": 0.22, "Si 3p": 0.073, "P 3p": 0.087}}, "structure": {"cell": {"a": 6.472, "b": 5.597, "c": 4.991, "beta": 90.12}, "sites": [["Co", "4e", 0.1087, 0.2014, 0.4968], ["Co", "4e", 0.3575, 0.6982, 0.002], ["Si", "4e", 0.3798, 0.0892, 0.1871], ["P", "4e", 0.1301, 0.5678, 0.3151]], "relaxed_in": "r²SCAN", "starting_structure": "a guess, made by putting other elements into another crystal's structure, and relaxing or resizing it with learned potentials"}, "ground_state": {"method": "r²SCAN", "program": "our DFT code", "energy_above_hull_meV_per_atom": 0, "magnetic_order": "none"}, "notes_on_the_results": {"notes": ["Within 1.5 eV of the Fermi level the density of states, per eV and atom and averaged over about 0.1 eV, is highest (1.79) at −1.20 eV. It stays above half of that from −1.63 to −0.73 eV, which reaches beyond those 1.5 eV. Within 1.5 eV of the Fermi level it is lowest (0.16) at +0.05 eV.", "The remaining notes are on the crystal's structure and ground state.", "An estimate puts this formula's other structure higher. It rests on a stored DFT result in our DFT code's r²SCAN."]}, "run_times": {"this_property": ["Our DFT code, r²SCAN single point with density of states (16 atoms, 294 k-points, 1,560-point k-mesh for the density of states): 45 s on 16 vCPUs (AMD EPYC)."]}}